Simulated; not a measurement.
{"formula": "La5Pd2In19", "space_group": "P4/mmm", "property": "Bader charges", "method": {"name": "r²SCAN, with Bader's analysis of the density", "program": "our DFT code", "known_error": "In our tests on over 100 crystals, our DFT code's and VASP's mean charges of an element differed by 0.01 e in the median, and by about 0.3 e at most, in perchlorates, where our DFT code's match a calculation with all the electrons."}, "notes": ["Sites are numbered by element in the order of the structure's list, and are given only where an element's atoms differ by 0.05 e or more.", "A Bader charge is not an oxidation state: in a salt it's usually smaller, and in an alloy it also counts how the atoms share the space.", "Our own script averages the atoms' charges, and gives any maximum of the density on a bond between two like atoms of a non-metal or metalloid to those atoms.", "Electrons between the atoms, as in an electride, count as an atom's unless the density has a maximum there."], "structure": {"cell": {"a": 4.762, "c": 29.55}, "sites": [["La", "1a", 0, 0, 0], ["La", "2g", 0, 0, 0.1614], ["La", "2g", 0, 0, 0.4194], ["Pd", "2g", 0, 0, 0.2909], ["In", "1c", 0.5, 0.5, 0], ["In", "2e", 0, 0.5, 0.5], ["In", "2h", 0.5, 0.5, 0.1624], ["In", "2h", 0.5, 0.5, 0.4182], ["In", "4i", 0, 0.5, 0.0804], ["In", "4i", 0, 0.5, 0.24], ["In", "4i", 0, 0.5, 0.3411]], "relaxed_in": "r²SCAN", "starting_structure": "a guess, made by putting other elements into another crystal's structure, and relaxing or resizing it with learned potentials"}, "values": {"mean_charges_e": {"La": 1.24, "Pd": -0.88, "In": -0.23}, "charges_of_unlike_sites_e": {"In1": -0.43, "In2": -0.4, "In3": -0.41, "In4": -0.41, "In5": -0.4, "In6": 0.0, "In7": 0.01}, "mean_basin_volumes_Å3": {"La": 23.5, "Pd": 21.9, "In": 26.8}}, "ground_state": {"method": "r²SCAN", "program": "our DFT code", "energy_above_hull_meV_per_atom": 2, "magnetic_order": "none"}, "run_times": {"this_property": ["Our DFT code, r²SCAN single point with Bader charges (26 atoms, 128 k-points): 34 s on 16 vCPUs (Intel Xeon)."]}}